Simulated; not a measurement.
{"material": "amorphous Si₇₉Sc₂₁ oxynitride with 19% N", "family": "silicate, aluminate and oxynitride glasses", "design": {"Al": 0, "Mg": 0, "Sr": 0, "La": 0, "Y": 0, "Sc": 21, "Ta": 0, "Ti": 0, "nitrogen": 19}, "nominal_atomic_percent": {"Si": 28.93, "Sc": 7.69, "O": 51.34, "N": 12.04}, "method": "One small cell of this glass, which a learned potential quenched from the melt. r²SCAN in the DFT code relaxed the atoms without spin, in a cell whose volume the potential had set, and HSE06 was run on the result. A gap lies between a cell's highest filled and lowest empty levels at Γ, so tail and defect states count. The formation energy is from the elements' crystals and O₂ and N₂ molecules, with no correction. The quench is many orders of magnitude faster than any real melt's, and the glass has no hydrogen or pores, so a deposited film may be denser or lighter. This composition may crystallise, unmix or lose nitrogen when it is really melted.", "check_against_measurements": "None of these values has been checked against measurements.", "atoms_in_the_cell": {"N": 10, "O": 42, "Sc": 6, "Si": 24}, "shows_crystalline_order": false, "formation_energy_ev_per_atom": -2.608, "r2scan_gap_ev": 3.419, "hse06_gap_ev": 4.472, "relaxation": {"converged": true, "steps": 7, "energy_change_ev": -0.151, "largest_force_left_ev_per_angstrom": 0.046}, "structure_from_the_learned_potential": {"cubic_cell_side_angstrom": 10.328, "positions_angstrom": {"N": [[6.051, 1.477, 5.334], [7.886, 1.515, 9.779], [2.467, 9.785, 9.017], [0.98, 2.962, 5.11], [10.086, 3.326, 7.687], [8.252, 4.407, 1.531], [1.106, 0.796, 3.352], [9.026, 7.919, 7.962], [4.119, 3.674, 5.577], [1.082, 0.857, 6.444]], "O": [[6.541, 7.257, 7.286], [2.154, 8.751, 3.912], [10.108, 6.511, 5.728], [8.026, 2.611, 3.555], [8.806, 9.352, 0.062], [1.057, 8.593, 7.044], [6.066, 5.9, 5.183], [8.161, 8.192, 5.438], [0.71, 6.042, 8.008], [10.219, 0.306, 8.662], [4.718, 8.173, 8.928], [7.509, 4.794, 6.808], [2.48, 5.248, 3.301], [5.628, 7.941, 1.126], [0.078, 4.552, 9.937], [5.344, 2.407, 0.591], [9.872, 8.783, 3.329], [4.804, 5.246, 7.556], [4.715, 2.724, 3.128], [7.453, 7.807, 3.072], [2.59, 2.155, 1.463], [0.032, 1.178, 0.777], [2.383, 4.125, 8.024], [4.388, 0.318, 2.19], [5.029, 5.754, 10.223], [3.07, 7.611, 0.392], [8.799, 6.661, 0.112], [0.614, 7.968, 9.805], [1.465, 9.339, 1.44], [0.193, 3.148, 2.388], [7.096, 9.908, 7.121], [5.164, 0.215, 9.701], [4.845, 7.802, 3.684], [6.095, 1.937, 8.056], [8.721, 1.88, 6.008], [3.376, 1.164, 4.805], [9.364, 4.826, 3.956], [5.76, 5.682, 2.569], [7.917, 0.051, 4.062], [7.642, 4.504, 9.474], [2.726, 5.75, 5.896], [4.519, 10.285, 7.203]], "Sc": [[3.889, 9.54, 3.742], [4.177, 5.493, 4.17], [8.221, 5.917, 5.11], [8.038, 3.152, 8.066], [6.227, 4.538, 0.874], [1.144, 5.026, 4.649]], "Si": [[9.327, 7.983, 9.677], [4.192, 1.858, 1.806], [0.12, 7.263, 7.138], [1.161, 10.068, 7.779], [1.7, 1.428, 4.891], [4.601, 2.344, 4.759], [8.899, 5.019, 0.109], [4.17, 9.685, 8.71], [3.451, 4.611, 6.824], [8.38, 8.855, 3.925], [9.282, 0.57, 10.009], [0.779, 4.472, 8.408], [1.021, 9.432, 3.012], [9.035, 3.701, 2.804], [7.71, 1.534, 4.718], [5.932, 0.721, 6.902], [7.677, 8.383, 7.039], [6.211, 1.452, 9.727], [4.623, 7.293, 10.305], [0.05, 2.311, 6.391], [1.005, 1.818, 1.933], [6.14, 5.739, 6.813], [1.929, 8.702, 0.015], [5.949, 7.306, 2.59]]}}, "structure_relaxed_by_dft": {"cubic_cell_side_angstrom": 10.328, "positions_angstrom": {"N": [[6.054, 1.475, 5.349], [7.878, 1.486, 9.796], [2.458, 9.756, 9.019], [1.028, 2.969, 5.128], [10.065, 3.344, 7.674], [8.273, 4.418, 1.535], [1.098, 0.788, 3.351], [9.02, 7.926, 7.965], [4.12, 3.666, 5.58], [1.094, 0.858, 6.455]], "O": [[6.536, 7.279, 7.29], [2.151, 8.75, 3.929], [10.094, 6.53, 5.71], [8.009, 2.604, 3.544], [8.802, 9.332, 0.082], [1.05, 8.587, 7.041], [6.09, 5.934, 5.175], [8.145, 8.197, 5.441], [0.691, 6.04, 7.984], [10.197, 0.276, 8.67], [4.73, 8.181, 8.931], [7.483, 4.82, 6.815], [2.482, 5.26, 3.295], [5.648, 7.951, 1.119], [0.113, 4.543, 9.938], [5.342, 2.4, 0.6], [9.879, 8.773, 3.356], [4.78, 5.278, 7.527], [4.715, 2.721, 3.125], [7.468, 7.82, 3.064], [2.58, 2.158, 1.475], [0.032, 1.165, 0.781], [2.366, 4.121, 8.001], [4.36, 0.308, 2.182], [5.066, 5.76, 10.213], [3.096, 7.615, 0.415], [8.806, 6.648, 0.102], [0.619, 7.952, 9.793], [1.456, 9.311, 1.449], [0.186, 3.145, 2.394], [7.098, 9.92, 7.137], [5.148, 0.207, 9.715], [4.864, 7.837, 3.662], [6.083, 1.935, 8.078], [8.736, 1.885, 5.996], [3.379, 1.144, 4.776], [9.353, 4.792, 3.99], [5.776, 5.702, 2.537], [7.935, 0.064, 4.062], [7.69, 4.498, 9.467], [2.73, 5.747, 5.863], [4.515, 10.285, 7.21]], "Sc": [[3.887, 9.537, 3.734], [4.14, 5.508, 4.167], [8.223, 5.895, 5.122], [8.028, 3.191, 8.04], [6.22, 4.534, 0.887], [1.143, 5.04, 4.62]], "Si": [[9.332, 7.974, 9.683], [4.176, 1.849, 1.806], [0.104, 7.268, 7.125], [1.141, 10.058, 7.78], [1.7, 1.42, 4.888], [4.588, 2.344, 4.758], [8.94, 5.01, 0.114], [4.158, 9.682, 8.716], [3.433, 4.615, 6.813], [8.378, 8.856, 3.934], [9.274, 0.548, 10.026], [0.78, 4.478, 8.406], [1.02, 9.426, 3.018], [9.033, 3.696, 2.812], [7.721, 1.539, 4.722], [5.929, 0.729, 6.921], [7.674, 8.39, 7.038], [6.212, 1.425, 9.745], [4.648, 7.299, 10.307], [0.07, 2.321, 6.386], [0.994, 1.816, 1.937], [6.119, 5.774, 6.791], [1.934, 8.677, 0.026], [5.963, 7.323, 2.581]]}}, "run_times": ["a learned potential's quench at 7 K/ps in LAMMPS, 4 melts to a run, 4 runs (396 to 401 atoms): 3,488 to 4,050 s each on 4 vCPUs (AMD EPYC, Intel Xeon).", "a learned potential's quench of 6 small cells in LAMMPS (82 atoms): 240 s on 4 vCPUs (AMD EPYC).", "r²SCAN relaxation, 6 runs (79 to 82 atoms): 25 to 121 s each on 16 vCPUs (AMD EPYC, Intel Xeon).", "r²SCAN single point, 6 runs (79 to 82 atoms): 5 to 19 s each on 16 vCPUs (AMD EPYC, Intel Xeon).", "HSE06 single point, 6 runs (79 to 82 atoms): 16 to 45 s each on 16 vCPUs (AMD EPYC, Intel Xeon)."]}